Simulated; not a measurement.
{"material": "P-4m2 HgCdTe₂(100) [zincblende (110)] on P-1 Te₃SeO₈(001)", "family": "junctions of semiconductors and insulators", "design": {"substrate": "Te3SeO8", "film": "HgCdTe2", "fit": 1}, "method": "One abrupt interface between two stoichiometric slabs in vacuum, at 0 K, with the film strained to the substrate. Indices are on the axes of each space group's standard setting. Each crystal was relaxed beforehand in r²SCAN+rVV10 in VASP. The learned potential PET-MAD ranked its faces and endings, and with D3 chose the arrangement, and but for magnetic metals and some other magnets set the film's thinning and inner displacements and each slab's far face, which DFT holds as they are. r²SCAN+rVV10 in our DFT code (PAW, 480 eV, dipole correction) relaxed up to 6 Å on each side of the interface, and the same atoms of each slab alone, for up to three pairs of endings. The values are those of the pair with the highest work of separation less the cost of its two cuts, which is the potential's less what the bare slabs gain in DFT. Band edges are those of the unstrained bulk crystals in HSE06, plus any spin–orbit shift from r²SCAN in VASP, lined up by the atoms' potentials in each slab's middle, and followed to the interface along any field there.", "check_against_measurements": {"summary": "The valence offsets were compared with published measurements on 103 pairs, whatever face was measured, and the conduction offsets on 40, many of them derived from measured gaps. They were 0.91 and 0.93 eV off (root mean square). Half of the valence offsets were within 0.38 eV, but 19 missed by over 1 eV, and the worst by 3.9 eV. Sorted afterwards, those with a face that is said to be made neutral by a partly filled plane, or with a warning of a field, did no better than predicting no change, and those with a gap of over 6 eV were about 1.2 eV off. The work and the dipole are unchecked. About a fifth of the library was added after this comparison: most of its magnets, ordered alloys and semimetals, every crystal of over 24 atoms, and those with Pr, Nd or a noble gas.", "properties": {"valence offset": {"bar": "missed, with a mean error in a change of 0.92 eV, against a bar of 0.35 and 1.76 for predicting no change", "least_change_taken_as_resolved": "0.95 eV"}, "conduction offset": {"bar": "missed, with a mean error in a change of 0.70 eV, against a bar of 0.35 and 1.42 for predicting no change", "least_change_taken_as_resolved": "0.95 eV"}}}, "warnings": ["Spin–orbit coupling may close or invert HgCdTe₂'s gap, which these edges don't allow for, so they may be out by a few tenths of an eV.", "Under this face, HgCdTe₂'s ordered cell has planes with unlike shares of Hg and Cd, where a random alloy's are alike. So its bare levels and the values belong to this ordering and ending, and needn't be the alloy's.", "HgCdTe₂ is a small ordered cell, which stands for a crystal whose mixed atoms are usually disordered. Its gap and band edges may differ from a random one's by a few tenths of an eV.", "Nothing tests how far the two crystals would react in time, or whether this interface could be grown. Other faces, endings or oxygen contents can give very different values."], "substrate": {"formula": "Te3SeO8", "space_group": "P-1", "lattice_lengths_A": [4.82, 6.884, 11.48], "face": "(001)", "cells_in_the_ending": 1, "outer_planes_before_relaxing": "SeO, O at 0.8 Å, TeO₂ at 1.5 Å, TeO₂ at 2.8 Å", "on_the_relaxed_bare_face": "each element's outermost atom lies at a depth of 0.0 Å for O, 0.2 Å for Se and 1.3 Å for Te", "hse06_gap_eV": 3.92, "r2scan_rvv10_gap_without_spin_orbit_coupling_eV": 3.23, "spin_orbit_coupling_included": true, "bare_ionisation_energy_eV": 6.85, "bare_electron_affinity_eV": 2.94}, "film": {"formula": "HgCdTe2", "space_group": "P-4m2", "lattice_lengths_A": [4.609, 4.609, 6.555], "face": "(100)", "cells_in_the_ending": 1, "outer_planes_before_relaxing": "CdTe, HgTe at 2.3 Å", "on_the_relaxed_bare_face": "each element's outermost atom lies at a depth of 0.0 Å for Te, 0.8 Å for Cd and 2.4 Å for Hg", "note": "The lattice lengths are the unstrained crystal's, and the bare levels the strained film's.", "hse06_gap_eV": 0.43, "r2scan_rvv10_gap_without_spin_orbit_coupling_eV": 0.29, "spin_orbit_coupling_included": true, "bare_ionisation_energy_eV": 5.13, "bare_electron_affinity_eV": 4.7}, "fit": "2 cells of HgCdTe₂(100) on 2 of Te₃SeO₈(001), with [010] along [100], in 62.3 Å² and 136 atoms; the film is strained by +4.6% and −1.4% in the plane and −0.7% along its normal", "values": {"valence_offset_eV": 2.43, "conduction_offset_eV": -1.05, "work_of_separation_J_per_m2": 0.3, "shortest_distance_across_A": 2.49, "interface_dipole_eV": 0.72, "alignment": "straddling (type I), with the lower conduction edge in HgCdTe₂ and the higher valence edge in HgCdTe₂"}, "standard_errors": {}, "definitions": {"valence_offset_eV": "The film's valence edge less the substrate's.", "conduction_offset_eV": "The film's conduction edge less the substrate's.", "work_of_separation_J_per_m2": "The energy to part the interface into two relaxed slabs, with the film still strained.", "shortest_distance_across_A": "The shortest distance between an atom of the substrate and one of the film.", "interface_dipole_eV": "How far joining raises the film's levels against the substrate's, from where a common vacuum level puts them."}, "search": ["the learned potential PET-MAD, with D3's dispersion, relaxed 32 placings of 2 pairs of endings, and has a work of separation of 0.31 J/m² for this one", "Te₃SeO₈ ends, before relaxing and in one cell of its face, in SeO, O at 0.8 Å, TeO₂ at 1.5 Å, TeO₂ at 2.8 Å", "HgCdTe₂ ends, before relaxing and in one cell of its face, in CdTe, HgTe at 2.3 Å", "HgCdTe₂'s indices are on its ordered cell's axes, and its (100) is the (110) face of its parent zincblende"], "other_endings": ["in the same DFT with HgCdTe₂ ending in HgTe, CdTe at 2.3 Å, which ranks 0.04 J/m² behind: valence offset +1.89 eV, conduction offset −1.59 eV, dipole +0.24 eV and work of separation 0.26 J/m², with a bare ionisation energy of 5.20 eV for HgCdTe₂ and Hg–O nearest across (its joined cell's furthest atom, of Hg, moved 0.78 Å)"], "bonding": "shortest distance across 2.49 Å (Cd–O, the film's atom first); contacts within 1.17 times their covalent radii and 0.7 Å of both atoms' shortest: none", "structure": {"cell_A": [[4.82, 0.0, 0.0], [-0.071, 12.923, 0.0], [0.0, 0.0, 57.6]], "symbols": "O Se O Te O O Te O O Te O O O O Te O O Te O O Te O Se O O Se O Te O O Te O O Te O O O O Te O O Te O O Te O Se O O Se O Te O O Te O O Te O O O O Te O O Te O O Te O Se O O Se O Te O O Te O O Te O O O O Te O O Te O O Te O Se O Hg Te Cd Te Hg Te Cd Te Hg Te Cd Te Hg Te Cd Te Hg Te Cd Te Hg Te Cd Te Hg Te Cd Te Hg Te Cd Te Hg Te Cd Te Hg Te Cd Te", "substrate_atoms": 96, "positions_from_the_learned_potential_A": [[1.8, 0.98, 6.99], [3.03, 2.13, 7.26], [2.15, 3.5, 7.82], [3.14, 6.08, 8.35], [4.73, 5.04, 8.39], [3.8, 1.57, 8.66], [0.9, 3.76, 9.64], [1.28, 0.81, 9.78], [2.18, 5.16, 9.9], [2.82, 1.0, 10.99], [2.34, 2.85, 11.04], [0.04, 4.71, 11.21], [1.69, 0.48, 12.46], [4.24, 2.31, 12.58], [3.73, 4.14, 12.66], [4.36, 0.02, 13.75], [0.45, 4.36, 13.85], [0.82, 1.39, 14.02], [2.76, 3.56, 14.97], [1.82, 0.09, 15.22], [0.97, 5.53, 15.27], [4.39, 1.63, 15.86], [3.5, 3.0, 16.41], [4.75, 4.16, 16.65], [1.99, 5.75, 18.16], [0.87, 0.44, 18.41], [4.79, 1.82, 18.96], [0.95, 4.38, 19.54], [2.55, 3.36, 19.59], [3.98, 6.35, 19.84], [3.54, 2.06, 20.8], [1.47, 5.55, 20.97], [0.01, 3.43, 21.07], [3.01, 5.77, 22.15], [0.12, 1.14, 22.23], [2.67, 2.97, 22.35], [1.86, 5.21, 23.61], [2.01, 0.62, 23.79], [1.51, 2.47, 23.8], [4.58, 4.74, 24.95], [2.99, 2.68, 25.08], [1.02, 6.2, 25.18], [0.46, 1.88, 26.16], [2.0, 4.93, 26.45], [3.58, 3.9, 26.47], [4.53, 6.43, 26.88], [1.17, 1.22, 27.55], [2.24, 2.45, 28.03], [4.17, 7.45, 6.99], [0.59, 8.59, 7.26], [4.52, 9.96, 7.82], [0.69, 12.54, 8.35], [2.29, 11.5, 8.39], [1.36, 8.03, 8.66], [3.28, 10.22, 9.64], [3.66, 7.27, 9.78], [4.56, 11.63, 9.9], [0.38, 7.46, 10.99], [4.71, 9.31, 11.04], [2.42, 11.17, 11.21], [4.07, 6.94, 12.46], [1.79, 8.77, 12.58], [1.29, 10.6, 12.66], [1.91, 6.48, 13.75], [2.82, 10.82, 13.85], [3.19, 7.85, 14.02], [0.31, 10.02, 14.97], [4.19, 6.55, 15.22], [3.34, 11.99, 15.27], [1.95, 8.09, 15.86], [1.05, 9.47, 16.41], [2.3, 10.62, 16.65], [4.37, 12.21, 18.16], [3.24, 6.9, 18.41], [2.34, 8.28, 18.96], [3.32, 10.84, 19.54], [0.1, 9.82, 19.59], [1.53, 12.81, 19.84], [1.1, 8.52, 20.8], [3.84, 12.02, 20.97], [2.38, 9.89, 21.07], [0.56, 12.23, 22.15], [2.5, 7.6, 22.23], [0.22, 9.43, 22.35], [4.25, 11.66, 23.6], [4.39, 7.07, 23.83], [3.94, 8.94, 23.84], [2.14, 11.24, 24.88], [0.68, 9.14, 25.03], [3.41, 12.68, 25.13], [3.04, 8.52, 26.24], [4.42, 11.38, 26.37], [1.22, 10.38, 26.42], [2.23, 0.02, 26.89], [3.77, 7.81, 27.6], [0.32, 8.81, 27.88], [3.64, 0.39, 49.89], [1.19, 8.08, 50.61], [1.18, 9.57, 48.2], [3.58, 11.12, 48.15], [3.57, 12.84, 45.86], [1.19, 7.94, 45.86], [1.17, 9.6, 43.57], [3.58, 11.14, 43.58], [3.57, 12.84, 41.29], [1.19, 7.94, 41.29], [1.17, 9.6, 39.0], [3.58, 11.14, 39.0], [3.57, 12.84, 36.71], [1.19, 7.94, 36.71], [1.17, 9.6, 34.42], [3.58, 11.14, 34.42], [3.41, 12.75, 32.06], [1.22, 7.9, 32.17], [0.86, 9.84, 30.17], [3.3, 11.24, 29.73], [3.6, 6.85, 49.89], [1.23, 1.61, 50.61], [1.21, 3.1, 48.2], [3.62, 4.65, 48.15], [3.6, 6.38, 45.86], [1.23, 1.48, 45.86], [1.21, 3.14, 43.57], [3.61, 4.68, 43.58], [3.6, 6.38, 41.29], [1.23, 1.48, 41.29], [1.21, 3.14, 39.0], [3.61, 4.68, 39.0], [3.6, 6.38, 36.71], [1.23, 1.48, 36.71], [1.21, 3.14, 34.42], [3.61, 4.68, 34.42], [3.63, 6.34, 32.11], [1.14, 1.44, 32.14], [1.68, 3.4, 30.18], [4.05, 4.8, 29.82]], "relaxed_positions_A": [[1.8, 0.98, 6.99], [3.03, 2.13, 7.26], [2.15, 3.5, 7.82], [3.14, 6.08, 8.35], [4.73, 5.04, 8.39], [3.8, 1.57, 8.66], [0.9, 3.76, 9.64], [1.28, 0.81, 9.78], [2.18, 5.16, 9.9], [2.82, 1.0, 10.99], [2.34, 2.85, 11.04], [0.04, 4.71, 11.21], [1.69, 0.48, 12.46], [4.24, 2.31, 12.58], [3.73, 4.14, 12.66], [4.36, 0.02, 13.75], [0.45, 4.36, 13.85], [0.82, 1.39, 14.02], [2.76, 3.56, 14.97], [1.82, 0.09, 15.22], [0.97, 5.53, 15.27], [4.39, 1.63, 15.86], [3.5, 3.0, 16.41], [4.75, 4.16, 16.65], [1.99, 5.75, 18.16], [0.87, 0.44, 18.41], [4.79, 1.82, 18.96], [0.95, 4.38, 19.54], [2.55, 3.36, 19.59], [3.98, 6.35, 19.84], [3.54, 2.06, 20.8], [1.47, 5.55, 20.97], [0.01, 3.43, 21.07], [3.01, 5.77, 22.15], [0.12, 1.14, 22.23], [2.67, 2.97, 22.35], [1.88, 5.21, 23.6], [2.03, 0.61, 23.75], [1.53, 2.45, 23.8], [4.56, 4.75, 24.94], [3.01, 2.67, 25.05], [1.02, 6.18, 25.18], [0.46, 1.88, 26.16], [1.98, 4.88, 26.42], [3.57, 3.87, 26.46], [4.5, 6.44, 26.84], [1.2, 1.23, 27.55], [2.31, 2.44, 27.98], [4.17, 7.45, 6.99], [0.59, 8.59, 7.26], [4.52, 9.96, 7.82], [0.69, 12.54, 8.35], [2.29, 11.5, 8.39], [1.36, 8.03, 8.66], [3.28, 10.22, 9.64], [3.66, 7.27, 9.78], [4.56, 11.63, 9.9], [0.38, 7.46, 10.99], [4.71, 9.31, 11.04], [2.42, 11.17, 11.21], [4.07, 6.94, 12.46], [1.79, 8.77, 12.58], [1.29, 10.6, 12.66], [1.91, 6.48, 13.75], [2.82, 10.82, 13.85], [3.19, 7.85, 14.02], [0.31, 10.02, 14.97], [4.19, 6.55, 15.22], [3.34, 11.99, 15.27], [1.95, 8.09, 15.86], [1.05, 9.47, 16.41], [2.3, 10.62, 16.65], [4.37, 12.21, 18.16], [3.24, 6.9, 18.41], [2.34, 8.28, 18.96], [3.32, 10.84, 19.54], [0.1, 9.82, 19.59], [1.53, 12.81, 19.84], [1.1, 8.52, 20.8], [3.84, 12.02, 20.97], [2.38, 9.89, 21.07], [0.56, 12.23, 22.15], [2.5, 7.6, 22.23], [0.22, 9.43, 22.35], [4.26, 11.67, 23.59], [4.42, 7.07, 23.79], [3.96, 8.92, 23.84], [2.14, 11.23, 24.88], [0.69, 9.13, 25.01], [3.41, 12.65, 25.14], [3.02, 8.52, 26.23], [4.41, 11.34, 26.34], [1.21, 10.36, 26.41], [2.19, -0.01, 26.86], [3.77, 7.82, 27.59], [0.32, 8.81, 27.85], [3.69, 0.36, 49.88], [1.25, 8.04, 50.6], [1.23, 9.53, 48.19], [3.64, 11.08, 48.14], [3.62, 12.8, 45.86], [1.25, 7.9, 45.86], [1.23, 9.57, 43.57], [3.63, 11.1, 43.57], [3.62, 12.8, 41.28], [1.25, 7.9, 41.28], [1.23, 9.57, 38.99], [3.63, 11.1, 38.99], [3.62, 12.8, 36.7], [1.25, 7.9, 36.7], [1.23, 9.57, 34.41], [3.63, 11.1, 34.42], [3.45, 12.73, 32.1], [1.3, 7.89, 32.13], [0.91, 9.87, 30.19], [3.35, 11.26, 29.71], [3.65, 6.82, 49.88], [1.28, 1.58, 50.6], [1.27, 3.07, 48.19], [3.67, 4.62, 48.14], [3.66, 6.34, 45.86], [1.28, 1.44, 45.86], [1.26, 3.1, 43.57], [3.67, 4.64, 43.57], [3.66, 6.34, 41.28], [1.28, 1.44, 41.28], [1.26, 3.1, 38.99], [3.67, 4.64, 38.99], [3.66, 6.34, 36.7], [1.28, 1.44, 36.7], [1.26, 3.1, 34.41], [3.67, 4.64, 34.42], [3.73, 6.34, 32.16], [1.18, 1.42, 32.12], [1.7, 3.4, 30.2], [4.07, 4.8, 29.82]], "largest_force_eV_per_A": 0.054}, "run_times": ["structure search with the learned potential PET-MAD and D3 (136 atoms): 439 s on 16 vCPUs (AMD EPYC).", "r²SCAN+rVV10 potentials and edges of a bulk crystal in our DFT code, 2 runs (4 to 24 atoms): 4 to 10 s each on 16 vCPUs (AMD EPYC).", "HSE06 band edges of a bulk crystal in our DFT code, 2 runs (4 to 24 atoms): 8 to 25 s each on 16 vCPUs (AMD EPYC).", "r²SCAN+rVV10 relaxation of a slab in our DFT code, 5 runs (40 to 136 atoms): 37 to 475 s each on 16 vCPUs (AMD EPYC, Intel Xeon).", "r²SCAN+rVV10 single point of a slab in our DFT code, 5 runs (40 to 136 atoms): 47 to 287 s each on 16 vCPUs (AMD EPYC, Intel Xeon)."]}